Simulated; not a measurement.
{"property": "nucleation of a metal on a surface: a small cluster, flat against heaped", "metal": "Sb", "atoms": 2, "substrate": "bare RuO₂(110)", "series": ["Sb clusters on bare RuO₂(110), by the number of atoms", "Clusters of 2 atoms on bare RuO₂(110), by the metal", "Clusters of 2 Sb atoms, by the substrate"], "slab": "The slab was cut from the bulk crystal, with 3 trilayers. The lowest is held at the bulk's places. Its cell has 108 atoms. This slab's lowest state is magnetic in r²SCAN+rVV10, and more weakly so in RPBE, which wasn't checked against a measurement.", "method": "Plane-wave PAW DFT, with a dipole correction, a 3×3 k-mesh and 0.15 eV of Gaussian smearing, from which the energies are extrapolated to none. PBEsol (cutoff 510 eV) chose the structures. r²SCAN+rVV10 (570 eV) and RPBE (510 eV) relaxed those again wherever they give a value, with no wider search. All are on r²SCAN+rVV10's lattice. In the DFT code each final energy had a search for lower electronic states with collinear spins, which doesn't try every magnetic order. There is no spin–orbit, zero-point or thermal term, and no vibrations were calculated. The free atom is in each method's lowest state, which needn't be the real atom's.", "search": "The learned potentials PET-MAD-S v1.6.0 and PET-OMat-S v1.0.0 (with D3) and a third one relaxed 350 random, grown and altered starts, and any that split or came within 4.3 Å of its periodic image was dropped. PBEsol at 450 eV on a 2×2 k-mesh shifted off Γ began to relax 10 of their low structures, and went on with 3, of which 2 had the full settings. A potential also chose some of the relaxations' steps, but every structure here ends on DFT's own forces (at most 0.06 eV/Å, or 0.08 in the other relaxed methods).", "definitions": "A cluster is heaped if an atom sits on top of others, or stands over 1.2 Å above one and clearly further from the slab, so an upright one counts. Any other is called flat, and can be tilted, puckered or even three-dimensional. Either may be a saddle. One under which a bond of the slab has parted counts apart, as reacted. Reactions, alloying and defects weren't searched for. But for their difference, the energies are of the lower of flat and heaped, and a positive binding is a gain.", "known_errors": "This method missed our own marks against measurements. In r²SCAN+rVV10, dimers' binding on metals had a median error of 47% (0.09 eV; always guessing the measured median gives 34%), too strong in 6 of 14, with the right sign in 10 of 11 changes over 0.1 eV. Lone atoms' binding, nearly all on metals, had a median error of 26% (0.53 eV; always guessing the measured median gives 15%), too strong in 21 of 26, with the right sign in 48 of 62 changes over 0.1 eV. Whether the flat cluster of six is the lower gave the observed wetting in 50 of 59 pairs, and wrongly said 'wets' in 9 and 'does not wet' in 0, while guessing that metals alone are wetted gets 50. No nitride, silica or passivated face was among these. A search of twice the effort from another seed, on 25 random pairs of this sort, ended over 0.1 eV lower for 8 of 129 structures and as much higher for 1 (by at most 1.2 eV, or 11% of that one's binding against free atoms). It found 6 forms that the first hadn't, and missed 3. With a denser mesh (and a metal one layer thicker) or a wider sheet, the binding per atom of 12 clusters of four against free atoms moved by at most 0.09 eV (2%). Heaped less flat moved by at most 0.11 eV (10% of its mean size), but for one case whose new search missed the lowest heap, by 2.0 eV.", "doubts": ["Some of these results are doubtful; see the notes after them."], "energies_eV": {"heaped less flat, for the whole cluster (positive if flat is lower)": {"PBEsol": 2.24}, "binding per atom, against lone adatoms": {"PBEsol": 0.36, "r²SCAN+rVV10": 0.36, "RPBE": 0.49}, "binding of the last atom, against a lone adatom": {"PBEsol": 0.72, "r²SCAN+rVV10": 0.73, "RPBE": 0.98}, "binding per atom, against free atoms": {"PBEsol": 3.48, "r²SCAN+rVV10": 3.26, "RPBE": 2.52}}, "agreement_on_the_sign": {"binding per atom, against lone adatoms": "all 3 methods agree"}, "changes_of_form": ["In r²SCAN+rVV10 the heaped cluster became flat.", "In RPBE the heaped cluster became flat."], "structures_in_PBEsol": {"surface_cell_ang": [[11.25, 0.0], [-4.16, 10.45]], "flat": {"shape": "a line", "raised_atoms": 0, "distances_between_neighbours_ang": [2.91], "each_atom's_nearest_in_the_slab_ang": ["O 2.06", "O 2.06"], "heights_over_the_clean_slab's_highest_atom_but_H_ang": [1.23, 1.23], "largest_move_of_a_slab_atom_but_H_ang": 0.23, "bader_charge_e": 1.25, "atoms'_Hirshfeld_moments_muB": [0.0, 0.0], "moment_of_the_cell_muB": 5.1, "work_function_eV": 4.97, "binding_within_the_cluster_lifted_off_and_frozen_eV": 2.58, "binding_of_that_frozen_cluster_to_the_slab_eV": 4.38, "distance_to_its_periodic_image_ang": 9.0, "atoms_from_its_middle_ang": ["Sb 1.20 -0.82 0.00", "Sb -1.20 0.82 0.00"], "nearest_slab_atoms_ang": ["O -2.25 -0.56 -1.11", "O 0.31 -2.30 -1.11", "Ru -0.61 1.88 -2.43", "Ru 1.97 0.13 -2.43", "O -0.01 -0.01 -2.53", "O -2.59 1.77 -2.46", "O 2.61 -1.75 -2.46"]}, "heaped": {"shape": "a line", "raised_atoms": 1, "distances_between_neighbours_ang": [2.57], "each_atom's_nearest_in_the_slab_ang": ["O 3.73", "O 2.09"], "heights_over_the_clean_slab's_highest_atom_but_H_ang": [3.67, 1.24], "largest_move_of_a_slab_atom_but_H_ang": 0.28, "bader_charge_e": 0.65, "atoms'_Hirshfeld_moments_muB": [0.6, 0.0], "moment_of_the_cell_muB": 3.0, "work_function_eV": 4.88, "binding_within_the_cluster_lifted_off_and_frozen_eV": 3.46, "binding_of_that_frozen_cluster_to_the_slab_eV": 1.27, "distance_to_its_periodic_image_ang": 10.7, "atoms_from_its_middle_ang": ["Sb 0.42 0.04 1.21", "Sb -0.42 -0.04 -1.21"], "nearest_slab_atoms_ang": ["O 0.57 1.50 -2.22", "Ru -1.10 -0.96 -3.65", "O 0.89 -0.86 -3.67", "O -1.74 0.92 -3.67"]}}, "lone_adatom": {"binding_against_the_free_atom_eV": {"PBEsol": 3.12, "r²SCAN+rVV10": 2.9, "RPBE": 2.03}, "in_PBEsol": {"each_atom's_nearest_in_the_slab_ang": ["O 2.01, O 2.12"], "heights_over_the_clean_slab's_highest_atom_but_H_ang": [0.89], "largest_move_of_a_slab_atom_but_H_ang": 0.28, "bader_charge_e": 1.15, "atoms'_Hirshfeld_moments_muB": [0.0], "moment_of_the_cell_muB": 3.7, "work_function_eV": 4.85}}, "free_atom's_unpaired_electrons": {"PBEsol": 3.0, "r²SCAN+rVV10": 3.0, "RPBE": 3.0}, "clean_slab_in_PBEsol": {"work_function_eV": 5.39}, "notes_on_the_results": {"doubts": ["The clean slab is magnetic in PBEsol, r²SCAN+rVV10 and RPBE, which may be an artefact, and the energies there include whatever of that magnetism the metal quenches."]}, "run_times": ["relaxations with a learned potential, and not DFT, 6 runs (109 to 110 atoms): 1 to 16 s each on one shared H100.", "search for a cluster's structures on the learned potential PET-MAD-S v1.6.0, 2 runs (109 to 110 atoms): 220 to 386 s each on 8 vCPUs (AMD EPYC, Intel Xeon).", "search for a cluster's structures on the learned potential PET-OMat-S v1.0.0, 2 runs (109 to 110 atoms): 143 to 448 s each on 8 vCPUs (AMD EPYC).", "PBEsol points of a first look at a cluster, in the DFT code, 8 runs (109 to 110 atoms): 14 to 25 s each on one H100.", "PBEsol points of a first look at a cluster (first steps chosen on PET-MAD-S v1.6.0, corrected to them), in the DFT code, 5 runs (109 to 110 atoms): 22 to 41 s each on one H100.", "PBEsol points of a first look at a cluster (first steps chosen on PET-OMat-S v1.0.0, corrected to them), in the DFT code, 5 runs (109 to 110 atoms): 24 to 32 s each on one H100.", "PBEsol points that relax a cluster (first steps chosen on PET-MAD-S v1.6.0, corrected to them), in the DFT code (110 atoms): 42 s on one H100.", "PBEsol points that relax a cluster, with the search for lower states (first steps chosen on PET-OMat-S v1.0.0, corrected to them), in the DFT code (110 atoms): 54 s on one H100.", "PBEsol points that relax a cluster, with the search for lower states (first steps chosen on PET-MAD-S v1.6.0, corrected to them), in the DFT code (110 atoms): 112 s on one H100.", "r²SCAN+rVV10 points that relax a cluster, with the search for lower states (first steps chosen on PET-OMat-S v1.0.0, corrected to them), in the DFT code (110 atoms): 59 s on one H100.", "RPBE points that relax a cluster, with the search for lower states (first steps chosen on PET-OMat-S v1.0.0, corrected to them), in the DFT code (110 atoms): 72 s on one H100.", "PBEsol single points of a cluster lifted off its slab, with the search for lower states, in the DFT code, 2 runs (2 atoms): 9 to 21 s each on one H100.", "r²SCAN+rVV10 points that relax a cluster, with the search for lower states (first steps chosen on PET-MAD-S v1.6.0, corrected to them), in the DFT code (110 atoms): 137 s on one H100.", "RPBE points that relax a cluster, with the search for lower states (first steps chosen on PET-MAD-S v1.6.0, corrected to them), in the DFT code (110 atoms): 137 s on one H100.", "r²SCAN+rVV10 relaxation of a clean slab (108 atoms): 725 s on 16 vCPUs (AMD EPYC).", "PBEsol relaxation of a clean slab, 2 runs (108 atoms): 105 to 591 s each on 16 vCPUs (AMD EPYC).", "test of whether clusters break a slab's bonds, on the learned potential PET-MAD-S v1.6.0 (112 atoms): 182 s on 4 vCPUs (Intel Xeon).", "test of whether clusters break a slab's bonds, on the learned potential PET-OMat-S v1.0.0 (112 atoms): 156 s on 4 vCPUs (AMD EPYC).", "drawing of a cluster's random starts, 14 runs (109 to 114 atoms): 2 to 6 s each on 4 vCPUs (AMD EPYC, Intel Xeon).", "PBEsol points that relax a cluster, in the DFT code (109 atoms): 23 s on one H100.", "PBEsol points that relax a cluster, with the search for lower states, in the DFT code (109 atoms): 53 s on one H100.", "r²SCAN+rVV10 points that relax a cluster, with the search for lower states, in the DFT code (109 atoms): 75 s on one H100.", "RPBE relaxation of a clean slab, 2 runs (108 atoms): 111 to 871 s each on 16 vCPUs (AMD EPYC, Intel Xeon).", "RPBE points that relax a cluster, with the search for lower states, in the DFT code (109 atoms): 71 s on one H100.", "PBEsol single point of a clean slab, with the search for lower states, in the DFT code (108 atoms): 368 s on 16 vCPUs (AMD EPYC).", "PBEsol states of a free atom in the DFT code (1 atoms): 46 s on 8 vCPUs (Intel Xeon).", "r²SCAN+rVV10 single point of a clean slab, with the search for lower states, in the DFT code (108 atoms): 645 s on 16 vCPUs (AMD EPYC).", "r²SCAN+rVV10 states of a free atom in the DFT code (1 atoms): 58 s on 8 vCPUs (AMD EPYC).", "RPBE single point of a clean slab, with the search for lower states, in the DFT code (108 atoms): 355 s on 16 vCPUs (AMD EPYC).", "RPBE states of a free atom in the DFT code (1 atoms): 24 s on 8 vCPUs (Intel Xeon)."]}